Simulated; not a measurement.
{"material": "R-3m B₆P(10-11) on Fm-3m CrN(100)", "family": "junctions of semiconductors and insulators", "design": {"substrate": "CrN", "film": "B6P", "fit": 1}, "method": "One abrupt interface between two stoichiometric slabs in vacuum, at 0 K, with the film strained to the substrate. Indices are on the axes of each space group's standard setting. Each crystal was relaxed beforehand in r²SCAN+rVV10 in VASP. The learned potential PET-MAD ranked its faces and endings, and with D3 chose the arrangement, and but for magnetic metals and some other magnets set the film's thinning and inner displacements and each slab's far face, which DFT holds as they are. r²SCAN+rVV10 in our DFT code (PAW, 480 eV, dipole correction) relaxed up to 6 Å on each side of the interface, and the same atoms of each slab alone, for up to three pairs of endings. The values are those of the pair with the highest work of separation less the cost of its two cuts, which is the potential's less what the bare slabs gain in DFT. Band edges are those of the unstrained bulk crystals in HSE06, plus any spin–orbit shift from r²SCAN in VASP, lined up by the atoms' potentials in each slab's middle, and followed to the interface along any field there.", "check_against_measurements": {"summary": "The valence offsets were compared with published measurements on 103 pairs, whatever face was measured, and the conduction offsets on 40, many of them derived from measured gaps. They were 0.91 and 0.93 eV off (root mean square). Half of the valence offsets were within 0.38 eV, but 19 missed by over 1 eV, and the worst by 3.9 eV. Sorted afterwards, those with a face that is said to be made neutral by a partly filled plane, or with a warning of a field, did no better than predicting no change, and those with a gap of over 6 eV were about 1.2 eV off. The work and the dipole are unchecked. About a fifth of the library was added after this comparison: most of its magnets, ordered alloys and semimetals, every crystal of over 24 atoms, and those with Pr, Nd or a noble gas.", "properties": {"valence offset": {"bar": "missed, with a mean error in a change of 0.92 eV, against a bar of 0.35 and 1.76 for predicting no change", "least_change_taken_as_resolved": "0.95 eV"}, "conduction offset": {"bar": "missed, with a mean error in a change of 0.70 eV, against a bar of 0.35 and 1.42 for predicting no change", "least_change_taken_as_resolved": "0.95 eV"}}}, "known_limit": "Our DFT code often warns that a k-mesh, which is shifted off Γ, lacks the crystal's symmetry. For 107 bulk crystals with that warning, the HSE06 gaps were within 0.1 eV of VASP's. Its effect on the slabs is untested.", "warnings": ["Real CrN has another antiferromagnetic order than this one.", "HSE06 can miss a magnet's gap by over 1 eV. It makes those of iron(III)'s and chromium(III)'s oxides too wide, and those of manganese(II)'s compounds too narrow.", "Nothing tests how far the two crystals would react in time, or whether this interface could be grown. Other faces, endings or oxygen contents can give very different values."], "caution": "Some of these results are doubtful; see the notes after them.", "substrate": {"formula": "CrN", "space_group": "Fm-3m", "lattice_lengths_A": [4.15, 4.15, 4.15], "face": "(100)", "cells_in_the_ending": 1, "outer_planes_before_relaxing": "Cr₂N₂, Cr₂N₂ at 2.1 Å", "on_the_relaxed_bare_face": "each element's outermost atom lies at a depth of 0.0 Å for N and 0.1 Å for Cr", "space_group_note": "The group is that without the spins. The cell was relaxed in a magnetic order of lower symmetry.", "hse06_gap_eV": 1.62, "r2scan_rvv10_gap_without_spin_orbit_coupling_eV": 0.29, "spin_orbit_coupling_included": false, "bare_ionisation_energy_eV": 4.92, "bare_electron_affinity_eV": 3.3}, "film": {"formula": "B6P", "space_group": "R-3m", "lattice_lengths_A": [5.972, 5.972, 11.814], "face": "(10-11)", "cells_in_the_ending": 1, "outer_planes_before_relaxing": "P, B₂ at 0.5 Å, B₂ at 1.0 Å, B₄ at 1.9 Å", "on_the_relaxed_bare_face": "each element's outermost atom lies at a depth of 0.0 Å for P and 0.7 Å for B", "note": "The lattice lengths are the unstrained crystal's, and the bare levels the strained film's.", "hse06_gap_eV": 3.2, "r2scan_rvv10_gap_without_spin_orbit_coupling_eV": 2.64, "spin_orbit_coupling_included": false, "bare_ionisation_energy_eV": 7.17, "bare_electron_affinity_eV": 3.97}, "fit": "2 cells of B₆P(10-11) on 3 of CrN(100), with [1-210] along [01-1], in 51.6 Å² and 244 atoms; the film is strained by +4.2% and −3.5% in the plane and +0.2% along its normal", "values": {"valence_offset_eV": -0.87, "conduction_offset_eV": 0.72, "work_of_separation_J_per_m2": 1.61, "shortest_distance_across_A": 2.34, "interface_dipole_eV": 1.38, "alignment": "straddling (type I), with the lower conduction edge in CrN and the higher valence edge in CrN"}, "standard_errors": {}, "definitions": {"valence_offset_eV": "The film's valence edge less the substrate's.", "conduction_offset_eV": "The film's conduction edge less the substrate's.", "work_of_separation_J_per_m2": "The energy to part the interface into two relaxed slabs, with the film still strained.", "shortest_distance_across_A": "The shortest distance between an atom of the substrate and one of the film.", "interface_dipole_eV": "How far joining raises the film's levels against the substrate's, from where a common vacuum level puts them."}, "search": ["the learned potential PET-MAD, with D3's dispersion, relaxed 32 placings, and has a work of separation of 0.85 J/m² for this one", "CrN ends, before relaxing and in one cell of its face, in Cr₂N₂, Cr₂N₂ at 2.1 Å", "B₆P ends, before relaxing and in one cell of its face, in P, B₂ at 0.5 Å, B₂ at 1.0 Å, B₄ at 1.9 Å", "the potential has no spin, and was given Al in place of Cr", "in the search, magnetic CrN kept its bulk's structure throughout"], "other_endings": [], "bonding": "shortest distance across 2.34 Å (P–Cr, the film's atom first); contacts within 1.17 times their covalent radii and 0.7 Å of both atoms' shortest: P–Cr 3.9 per nm² at 2.34–2.35 Å", "magnetism": ["bulk CrN is antiferromagnetic, with 2.8 µB on Cr, which came lowest from 3 collinear starts in VASP's r²SCAN before it was relaxed, by 23 meV for each magnetic atom; longer and non-collinear orders weren't tried, and the real crystal's may differ", "in our DFT code's spheres, which differ from VASP's, its magnetic atoms nearest the interface have 2.2 to 2.4 µB on Cr, against 2.3 µB on Cr at the bare face; inside the slab they have 2.3 to 2.4 µB on Cr", "CrN's cells are counted as magnetic ones, and its slab's moments needn't cancel", "with spins started as in the bulk, the joined cell has 1.0 µB, and its parts 0.0"], "moments_of_the_structures_atoms_bohr_magnetons": [2.42, -0.0, -2.42, 0.0, 2.35, 0.04, -2.35, -0.04, 2.37, -0.0, -2.37, 0.0, 2.36, -0.0, -2.36, 0.0, 2.36, 0.0, -2.36, -0.0, 2.36, 0.0, -2.36, -0.0, 2.36, -0.0, -2.36, -0.0, 2.36, -0.0, -2.35, -0.0, 2.35, 0.0, -2.32, -0.01, 2.3, 0.01, -2.31, 0.02, 2.31, -0.06, -2.27, -0.03, 2.42, -0.0, -2.42, 0.0, 2.35, 0.04, -2.35, -0.04, 2.37, -0.0, -2.37, 0.0, 2.36, -0.0, -2.36, 0.0, 2.36, 0.0, -2.36, -0.0, 2.36, 0.0, -2.36, -0.0, 2.37, 0.0, -2.36, -0.0, 2.33, 0.0, -2.33, -0.0, 2.32, 0.01, -2.35, -0.01, 2.24, -0.01, -2.24, -0.02, 2.22, 0.02, -2.32, -0.02, 2.42, -0.0, -2.42, 0.0, 2.35, 0.04, -2.35, -0.04, 2.37, -0.0, -2.37, 0.0, 2.36, -0.0, -2.36, 0.0, 2.37, 0.0, -2.36, -0.0, 2.37, 0.0, -2.36, -0.0, 2.37, 0.0, -2.36, -0.0, 2.35, -0.0, -2.34, 0.0, 2.35, 0.01, -2.35, -0.0, 2.3, -0.02, -2.27, 0.02, 2.37, 0.03, -2.24, 0.02, 0.24, -0.13, -0.13, 0.01, 0.01, 0.0, 0.0, -0.0, -0.0, -0.02, -0.02, -0.0, -0.0, 0.01, 0.0, 0.0, 0.0, -0.0, -0.0, -0.0, -0.0, 0.0, 0.0, -0.0, -0.0, 0.0, -0.0, -0.0, 0.0, 0.0, -0.0, 0.0, 0.0, 0.0, 0.0, 0.0, 0.0, 0.0, 0.0, 0.0, 0.0, 0.0, 0.0, 0.0, -0.0, 0.0, 0.0, 0.0, 0.0, 0.0, 0.0, 0.0, 0.0, 0.08, -0.0, 0.03, -0.24, 0.13, 0.13, -0.01, -0.01, -0.0, -0.0, 0.0, 0.0, 0.02, 0.02, 0.0, 0.0, -0.01, -0.0, -0.0, -0.0, 0.0, 0.0, 0.0, 0.0, -0.0, -0.0, 0.0, 0.0, -0.0, 0.0, 0.0, -0.0, 0.0, 0.0, 0.0, 0.0, -0.0, -0.0, 0.0, 0.0, 0.0, 0.0, 0.0, 0.0, 0.0, 0.0, 0.0, 0.0, 0.01, 0.01, 0.01, 0.01, -0.0, -0.0, 0.0, 0.0, -0.0, 0.18, -0.01], "structure": {"cell_A": [[0.0, 5.765, 0.0], [-8.956, 0.0, 0.0], [0.0, 0.0, 56.0]], "symbols": "Cr N Cr N Cr N Cr N Cr N Cr N Cr N Cr N Cr N Cr N Cr N Cr N Cr N Cr N Cr N Cr N Cr N Cr N Cr N Cr N Cr N Cr N Cr N Cr N Cr N Cr N Cr N Cr N Cr N Cr N Cr N Cr N Cr N Cr N Cr N Cr N Cr N Cr N Cr N Cr N Cr N Cr N Cr N Cr N Cr N Cr N Cr N Cr N Cr N Cr N Cr N Cr N Cr N Cr N Cr N Cr N Cr N Cr N Cr N Cr N Cr N Cr N Cr N Cr N Cr N Cr N P B B B B B B B B B B B B P P B B B B B B B B B B B B P P B B B B B B B B B B B B P P B B B B B B B B B B B B P P B B B B B B B B B B B B P P B B B B B B B B B B B B P P B B B B B B B B B B B B P P B B B B B B B B B B B B P", "substrate_atoms": 132, "positions_from_the_learned_potential_A": [[-2.99, 1.84, 7.32], [-4.48, 3.28, 7.32], [-2.99, 4.72, 7.32], [-4.48, 0.4, 7.32], [-4.48, 3.38, 9.39], [-2.99, 4.83, 9.39], [-4.48, 0.5, 9.39], [-2.99, 1.94, 9.39], [-2.99, 4.93, 11.46], [-4.48, 0.61, 11.46], [-2.99, 2.05, 11.46], [-4.48, 3.49, 11.46], [-4.48, 0.71, 13.54], [-2.99, 2.15, 13.54], [-4.48, 3.59, 13.54], [-2.99, 5.03, 13.54], [-2.99, 2.26, 15.61], [-4.48, 3.7, 15.61], [-2.99, 5.14, 15.61], [-4.48, 0.82, 15.61], [-4.48, 3.8, 17.68], [-2.99, 5.24, 17.68], [-4.48, 0.92, 17.68], [-2.99, 2.36, 17.68], [-2.99, 5.35, 19.75], [-4.48, 1.02, 19.75], [-2.99, 2.47, 19.75], [-4.48, 3.91, 19.75], [-4.48, 1.13, 21.83], [-2.99, 2.57, 21.83], [-4.48, 4.01, 21.83], [-2.99, 5.45, 21.83], [-2.99, 2.67, 23.9], [-4.48, 4.12, 23.9], [-2.99, 5.56, 23.9], [-4.48, 1.23, 23.9], [-4.48, 4.22, 25.97], [-2.99, 5.66, 25.97], [-4.48, 1.34, 25.97], [-2.99, 2.78, 25.97], [-5.97, -0.0, 28.04], [-4.48, 1.44, 28.04], [-5.97, 2.88, 28.04], [-4.48, 4.32, 28.04], [-0.0, 1.84, 7.32], [-1.49, 3.28, 7.32], [-0.0, 4.72, 7.32], [-1.49, 0.4, 7.32], [-1.49, 3.38, 9.39], [-0.0, 4.83, 9.39], [-1.49, 0.5, 9.39], [-0.0, 1.94, 9.39], [-0.0, 4.93, 11.46], [-1.49, 0.61, 11.46], [-0.0, 2.05, 11.46], [-1.49, 3.49, 11.46], [-1.49, 0.71, 13.54], [-0.0, 2.15, 13.54], [-1.49, 3.59, 13.54], [-0.0, 5.03, 13.54], [-0.0, 2.26, 15.61], [-1.49, 3.7, 15.61], [-0.0, 5.14, 15.61], [-1.49, 0.82, 15.61], [-1.49, 3.8, 17.68], [-0.0, 5.24, 17.68], [-1.49, 0.92, 17.68], [-0.0, 2.36, 17.68], [-0.0, 5.35, 19.75], [-1.49, 1.02, 19.75], [-0.0, 2.47, 19.75], [-1.49, 3.91, 19.75], [-1.49, 1.13, 21.83], [-0.0, 2.57, 21.83], [-1.49, 4.01, 21.83], [-0.0, 5.45, 21.83], [-0.0, 2.67, 23.9], [-1.49, 4.12, 23.9], [0.0, 5.56, 23.9], [-1.49, 1.23, 23.9], [-1.49, 4.22, 25.97], [0.0, 5.66, 25.97], [-1.49, 1.34, 25.97], [-0.0, 2.78, 25.97], [-2.99, -0.0, 28.04], [-1.49, 1.44, 28.04], [-2.99, 2.88, 28.04], [-1.49, 4.32, 28.04], [-5.97, 1.84, 7.32], [-7.46, 3.28, 7.32], [-5.97, 4.72, 7.32], [-7.46, 0.4, 7.32], [-7.46, 3.38, 9.39], [-5.97, 4.83, 9.39], [-7.46, 0.5, 9.39], [-5.97, 1.94, 9.39], [-5.97, 4.93, 11.46], [-7.46, 0.61, 11.46], [-5.97, 2.05, 11.46], [-7.46, 3.49, 11.46], [-7.46, 0.71, 13.54], [-5.97, 2.15, 13.54], [-7.46, 3.59, 13.54], [-5.97, 5.03, 13.54], [-5.97, 2.26, 15.61], [-7.46, 3.7, 15.61], [-5.97, 5.14, 15.61], [-7.46, 0.82, 15.61], [-7.46, 3.8, 17.68], [-5.97, 5.24, 17.68], [-7.46, 0.92, 17.68], [-5.97, 2.36, 17.68], [-5.97, 5.35, 19.75], [-7.46, 1.02, 19.75], [-5.97, 2.47, 19.75], [-7.46, 3.91, 19.75], [-7.46, 1.13, 21.83], [-5.97, 2.57, 21.83], [-7.46, 4.01, 21.83], [-5.97, 5.45, 21.83], [-5.97, 2.67, 23.9], [-7.46, 4.12, 23.9], [-5.97, 5.56, 23.9], [-7.46, 1.23, 23.9], [-7.46, 4.22, 25.97], [-5.97, 5.66, 25.97], [-7.46, 1.34, 25.97], [-5.97, 2.78, 25.97], [0.0, 0.0, 28.04], [-7.46, 1.44, 28.04], [-8.96, 2.88, 28.04], [-7.46, 4.32, 28.04], [-6.22, 2.91, 48.68], [-2.57, 2.92, 47.82], [-0.93, 2.92, 47.78], [-1.75, 4.37, 47.42], [-1.75, 1.46, 47.42], [-3.29, 1.95, 46.55], [-3.29, 3.88, 46.55], [-0.23, 3.85, 46.48], [-0.23, 1.98, 46.48], [-1.76, 1.53, 45.65], [-1.76, 4.3, 45.65], [-2.71, 2.92, 45.19], [-0.9, 2.91, 45.0], [-6.12, 2.92, 44.54], [-3.99, 2.91, 43.75], [-0.28, 2.91, 43.33], [-7.4, 2.92, 43.12], [-3.9, 1.4, 42.65], [-3.89, 4.43, 42.65], [-0.94, 1.99, 41.84], [-0.95, 3.84, 41.84], [-2.38, 0.96, 41.72], [-2.38, 4.87, 41.72], [-3.9, 4.44, 40.91], [-3.91, 1.4, 40.91], [-0.4, 2.92, 40.44], [-7.53, 2.92, 40.23], [-3.81, 2.92, 39.81], [-1.68, 2.91, 39.0], [-6.92, 2.91, 38.59], [-5.09, 2.92, 38.37], [-1.58, 1.4, 37.9], [-1.57, 4.43, 37.9], [-3.1, 4.87, 37.09], [-3.11, 0.96, 37.09], [-4.54, 3.84, 36.97], [-4.54, 1.99, 36.98], [-1.59, 4.44, 36.16], [-1.6, 1.4, 36.17], [-7.04, 2.92, 35.7], [-5.21, 2.92, 35.48], [-1.5, 2.92, 35.11], [-8.3, 2.92, 34.26], [-4.67, 2.92, 33.75], [-2.89, 2.91, 33.79], [-3.76, 4.3, 33.16], [-3.76, 1.54, 33.16], [-5.16, 1.99, 32.04], [-5.16, 3.85, 32.05], [-2.15, 3.86, 32.57], [-2.16, 1.97, 32.57], [-3.39, 1.49, 31.4], [-3.39, 4.34, 31.41], [-4.15, 2.92, 30.88], [-2.34, 2.92, 31.09], [-0.36, 2.91, 30.42], [-1.74, 0.03, 48.68], [-7.05, 0.03, 47.82], [-5.41, 0.03, 47.78], [-6.22, 1.49, 47.42], [-6.23, 4.34, 47.42], [-7.77, 4.83, 46.55], [-7.77, 1.0, 46.55], [-4.71, 0.96, 46.48], [-4.71, 4.87, 46.48], [-6.24, 4.42, 45.65], [-6.24, 1.41, 45.65], [-7.19, 0.03, 45.19], [-5.38, 0.03, 45.0], [-1.64, 0.03, 44.54], [-8.47, 0.03, 43.75], [-4.76, 0.03, 43.33], [-2.93, 0.03, 43.12], [-8.38, 4.28, 42.65], [-8.37, 1.55, 42.65], [-5.42, 4.87, 41.84], [-5.43, 0.96, 41.84], [-6.86, 3.84, 41.72], [-6.85, 1.99, 41.72], [-8.38, 1.55, 40.91], [-8.39, 4.28, 40.91], [-4.88, 0.03, 40.44], [-3.05, 0.03, 40.23], [-8.29, 0.03, 39.81], [-6.15, 0.03, 39.0], [-2.44, 0.03, 38.59], [-0.61, 0.03, 38.37], [-6.06, 4.28, 37.9], [-6.05, 1.55, 37.9], [-7.58, 1.99, 37.09], [-7.59, 3.84, 37.09], [-0.06, 0.96, 36.97], [-0.06, 4.87, 36.98], [-6.06, 1.55, 36.16], [-6.07, 4.28, 36.17], [-2.56, 0.03, 35.7], [-0.73, 0.03, 35.48], [-5.96, 0.03, 35.04], [-3.87, 0.03, 34.28], [-8.95, 0.03, 33.91], [-7.16, 0.03, 33.5], [-8.16, 1.41, 33.15], [-8.16, 4.42, 33.14], [-0.81, 4.89, 32.62], [-0.81, 0.94, 32.62], [-6.76, 0.99, 31.99], [-6.75, 4.84, 31.99], [-8.56, 4.38, 31.41], [-8.56, 1.46, 31.42], [-0.65, 0.03, 31.12], [-7.78, 0.04, 30.86], [-2.62, 0.03, 30.42]], "relaxed_positions_A": [[-2.99, 1.84, 7.32], [-4.48, 3.28, 7.32], [-2.99, 4.72, 7.32], [-4.48, 0.4, 7.32], [-4.48, 3.38, 9.39], [-2.99, 4.83, 9.39], [-4.48, 0.5, 9.39], [-2.99, 1.94, 9.39], [-2.99, 4.93, 11.46], [-4.48, 0.61, 11.46], [-2.99, 2.05, 11.46], [-4.48, 3.49, 11.46], [-4.48, 0.71, 13.54], [-2.99, 2.15, 13.54], [-4.48, 3.59, 13.54], [-2.99, 5.03, 13.54], [-2.99, 2.26, 15.61], [-4.48, 3.7, 15.61], [-2.99, 5.14, 15.61], [-4.48, 0.82, 15.61], [-4.48, 3.8, 17.68], [-2.99, 5.24, 17.68], [-4.48, 0.92, 17.68], [-2.99, 2.36, 17.68], [-2.99, 5.35, 19.75], [-4.48, 1.02, 19.75], [-2.99, 2.47, 19.75], [-4.48, 3.91, 19.75], [-4.48, 1.13, 21.83], [-2.99, 2.57, 21.83], [-4.48, 4.01, 21.83], [-2.99, 5.45, 21.83], [-2.98, 2.67, 23.89], [-4.48, 4.11, 23.88], [-2.98, 5.55, 23.9], [-4.48, 1.24, 23.89], [-4.47, 4.23, 25.98], [-2.99, 5.67, 25.93], [-4.47, 1.33, 25.97], [-2.99, 2.78, 26.01], [-5.99, 0.01, 28.01], [-4.48, 1.43, 28.04], [-5.97, 2.89, 27.98], [-4.48, 4.34, 28.0], [0.0, 1.84, 7.32], [-1.49, 3.28, 7.32], [0.0, 4.72, 7.32], [-1.49, 0.4, 7.32], [-1.49, 3.38, 9.39], [0.0, 4.83, 9.39], [-1.49, 0.5, 9.39], [0.0, 1.94, 9.39], [0.0, 4.93, 11.46], [-1.49, 0.61, 11.46], [0.0, 2.05, 11.46], [-1.49, 3.49, 11.46], [-1.49, 0.71, 13.54], [0.0, 2.15, 13.54], [-1.49, 3.59, 13.54], [0.0, 5.03, 13.54], [0.0, 2.26, 15.61], [-1.49, 3.7, 15.61], [0.0, 5.14, 15.61], [-1.49, 0.82, 15.61], [-1.49, 3.8, 17.68], [0.0, 5.24, 17.68], [-1.49, 0.92, 17.68], [0.0, 2.36, 17.68], [0.0, 5.35, 19.75], [-1.49, 1.02, 19.75], [0.0, 2.47, 19.75], [-1.49, 3.91, 19.75], [-1.49, 1.13, 21.83], [0.0, 2.57, 21.83], [-1.49, 4.01, 21.83], [0.0, 5.45, 21.83], [-0.0, 2.67, 23.9], [-1.49, 4.12, 23.86], [0.0, 5.55, 23.9], [-1.49, 1.23, 23.86], [-1.48, 4.23, 25.98], [0.0, 5.67, 25.99], [-1.5, 1.34, 25.98], [0.0, 2.79, 25.92], [-2.98, 0.02, 28.04], [-1.48, 1.45, 27.95], [-2.99, 2.9, 28.01], [-1.49, 4.33, 27.95], [-5.97, 1.84, 7.32], [-7.46, 3.28, 7.32], [-5.97, 4.72, 7.32], [-7.46, 0.4, 7.32], [-7.46, 3.38, 9.39], [-5.97, 4.83, 9.39], [-7.46, 0.5, 9.39], [-5.97, 1.94, 9.39], [-5.97, 4.93, 11.46], [-7.46, 0.61, 11.46], [-5.97, 2.05, 11.46], [-7.46, 3.49, 11.46], [-7.46, 0.71, 13.54], [-5.97, 2.15, 13.54], [-7.46, 3.59, 13.54], [-5.97, 5.03, 13.54], [-5.97, 2.26, 15.61], [-7.46, 3.7, 15.61], [-5.97, 5.14, 15.61], [-7.46, 0.82, 15.61], [-7.46, 3.8, 17.68], [-5.97, 5.24, 17.68], [-7.46, 0.92, 17.68], [-5.97, 2.36, 17.68], [-5.97, 5.35, 19.75], [-7.46, 1.02, 19.75], [-5.97, 2.47, 19.75], [-7.46, 3.91, 19.75], [-7.46, 1.13, 21.83], [-5.97, 2.57, 21.83], [-7.46, 4.01, 21.83], [-5.97, 5.45, 21.83], [-5.97, 2.67, 23.89], [-7.46, 4.12, 23.87], [-5.97, 5.55, 23.89], [-7.46, 1.23, 23.88], [-7.47, 4.21, 25.97], [-5.97, 5.67, 26.0], [-7.46, 1.35, 25.97], [-5.97, 2.78, 26.0], [0.05, 0.01, 28.03], [-7.46, 1.46, 27.98], [-8.97, 2.89, 28.04], [-7.45, 4.33, 27.99], [-6.24, 2.89, 48.63], [-2.59, 2.89, 47.76], [-0.95, 2.89, 47.72], [-1.77, 4.35, 47.36], [-1.77, 1.43, 47.37], [-3.32, 1.92, 46.5], [-3.31, 3.86, 46.5], [-0.25, 3.82, 46.43], [-0.25, 1.96, 46.43], [-1.78, 1.51, 45.6], [-1.78, 4.27, 45.6], [-2.73, 2.89, 45.13], [-0.92, 2.89, 44.95], [-6.14, 2.89, 44.49], [-4.01, 2.89, 43.7], [-0.3, 2.89, 43.28], [-7.43, 2.89, 43.07], [-3.92, 1.37, 42.6], [-3.91, 4.4, 42.6], [-0.96, 1.96, 41.79], [-0.97, 3.81, 41.79], [-2.4, 0.93, 41.67], [-2.4, 4.84, 41.67], [-3.92, 4.41, 40.86], [-3.93, 1.37, 40.86], [-0.42, 2.89, 40.39], [-7.55, 2.89, 40.17], [-3.83, 2.89, 39.76], [-1.7, 2.89, 38.95], [-6.94, 2.89, 38.53], [-5.11, 2.89, 38.32], [-1.6, 1.37, 37.85], [-1.59, 4.4, 37.85], [-3.13, 4.84, 37.04], [-3.13, 0.93, 37.04], [-4.56, 3.81, 36.92], [-4.56, 1.96, 36.92], [-1.61, 4.41, 36.11], [-1.62, 1.37, 36.11], [-7.06, 2.89, 35.64], [-5.23, 2.89, 35.43], [-1.52, 2.89, 35.06], [-8.31, 2.89, 34.19], [-4.66, 2.89, 33.71], [-2.89, 2.89, 33.73], [-3.77, 4.27, 33.09], [-3.76, 1.51, 33.09], [-5.18, 1.95, 32.0], [-5.18, 3.82, 32.0], [-2.16, 3.84, 32.5], [-2.16, 1.94, 32.5], [-3.4, 1.46, 31.34], [-3.4, 4.31, 31.33], [-4.18, 2.88, 30.8], [-2.35, 2.89, 31.04], [-0.35, 2.89, 30.36], [-1.76, 0.0, 48.63], [-7.07, 0.01, 47.76], [-5.43, 0.01, 47.72], [-6.24, 1.46, 47.36], [-6.25, 4.31, 47.37], [-7.79, 4.8, 46.5], [-7.79, 0.97, 46.5], [-4.73, 0.94, 46.43], [-4.73, 4.84, 46.43], [-6.26, 4.39, 45.6], [-6.26, 1.39, 45.6], [-7.21, 0.0, 45.13], [-5.4, 0.0, 44.95], [-1.66, 0.01, 44.49], [-8.49, 0.0, 43.7], [-4.78, 0.0, 43.28], [-2.95, 0.01, 43.07], [-8.4, 4.25, 42.6], [-8.39, 1.52, 42.6], [-5.44, 4.84, 41.79], [-5.45, 0.93, 41.79], [-6.88, 3.81, 41.67], [-6.88, 1.96, 41.67], [-8.4, 1.53, 40.86], [-8.41, 4.26, 40.86], [-4.9, 0.01, 40.39], [-3.07, 0.01, 40.17], [-8.31, 0.01, 39.76], [-6.18, 0.0, 38.95], [-2.46, 0.0, 38.53], [-0.63, 0.01, 38.32], [-6.08, 4.25, 37.85], [-6.07, 1.52, 37.85], [-7.6, 1.96, 37.04], [-7.61, 3.81, 37.04], [-0.08, 0.93, 36.92], [-0.08, 4.84, 36.92], [-6.08, 1.53, 36.11], [-6.1, 4.26, 36.11], [-2.58, 0.01, 35.64], [-0.75, 0.01, 35.43], [-5.97, 0.01, 34.98], [-3.88, 0.0, 34.2], [-8.97, 0.01, 33.86], [-7.18, 0.0, 33.45], [-8.18, 1.39, 33.09], [-8.18, 4.39, 33.09], [-0.81, 4.87, 32.55], [-0.81, 0.91, 32.55], [-6.78, 0.96, 31.94], [-6.78, 4.81, 31.94], [-8.56, 4.36, 31.35], [-8.55, 1.41, 31.35], [-0.63, 0.0, 31.06], [-7.75, 0.0, 30.69], [-2.62, 0.0, 30.36]], "largest_force_eV_per_A": 0.047}, "notes_on_the_results": {"warnings": ["The slab of CrN carries a field, by which its levels are put 0.15 eV higher at the interface than in its middle. The values are less sure for that.", "Alone, the slab of B₆P has states deep in its gap, as a face that isn't fully reconstructed does. Its bare levels, the dipole and the work may therefore be far from a real surface's, and so may the line-up where the crystals hardly bond.", "The joined cell has next to no gap in r²SCAN, so the offsets depend on how the states there are filled."]}, "run_times": ["structure search with the learned potential PET-MAD and D3 (244 atoms): 632 s on 16 vCPUs (AMD EPYC).", "r²SCAN+rVV10 potentials and edges of a bulk crystal in our DFT code, 2 runs (4 to 14 atoms): 3 to 5 s each on 16 vCPUs (AMD EPYC).", "HSE06 band edges of a bulk crystal in our DFT code, 2 runs (4 to 14 atoms): 8 to 26 s each on 16 vCPUs (AMD EPYC, Intel Xeon).", "r²SCAN+rVV10 relaxation of a slab in our DFT code, 3 runs (112 to 244 atoms): 136 to 3,360 s each on 16 vCPUs (AMD EPYC, Intel Xeon).", "r²SCAN+rVV10 single point of a slab in our DFT code (244 atoms): 616 s on 60 vCPUs (Intel Xeon).", "r²SCAN+rVV10 single point of a slab in our DFT code, 2 runs (112 to 132 atoms): 35 to 125 s each on 16 vCPUs (AMD EPYC)."]}